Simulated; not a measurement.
{"formula": "La3Bi13Ti12O48", "space_group": "P1", "property": "Bader charges", "method": {"name": "r²SCAN, with Bader's analysis of the density", "program": "our DFT code", "known_error": "In our tests on over 100 crystals, our DFT code's and VASP's mean charges of an element differed by 0.01 e in the median, and by about 0.3 e at most, in perchlorates, where our DFT code's match a calculation with all the electrons."}, "notes": ["Sites are numbered by element in the order of the structure's list, and are given only where an element's atoms differ by 0.05 e or more.", "A Bader charge is not an oxidation state: in a salt it's usually smaller, and in an alloy it also counts how the atoms share the space.", "Our own script averages the atoms' charges, and gives any maximum of the density on a bond between two like atoms of a non-metal or metalloid to those atoms.", "The values leave out spin–orbit coupling."], "values": {"mean_charges_e": {"La": 2.17, "Bi": 1.99, "Ti": 2.31, "O": -1.25}, "charges_of_unlike_sites_e": {"O1": -1.32, "O2": -1.29, "O3": -1.3, "O4": -1.23, "O5": -1.23, "O6": -1.23, "O7": -1.23, "O8": -1.27, "O9": -1.27, "O10": -1.28, "O11": -1.29, "O12": -1.17, "O13": -1.17, "O14": -1.27, "O15": -1.29, "O16": -1.25, "O17": -1.27, "O18": -1.18, "O19": -1.19, "O20": -1.25, "O21": -1.25, "O22": -1.27, "O23": -1.26, "O24": -1.31, "O25": -1.31, "O26": -1.3, "O27": -1.3, "O28": -1.23, "O29": -1.23, "O30": -1.23, "O31": -1.23, "O32": -1.27, "O33": -1.26, "O34": -1.29, "O35": -1.29, "O36": -1.17, "O37": -1.17, "O38": -1.25, "O39": -1.29, "O40": -1.27, "O41": -1.26, "O42": -1.19, "O43": -1.25, "O44": -1.18, "O45": -1.26, "O46": -1.27, "O47": -1.26, "O48": -1.3}, "mean_basin_volumes_Å3": {"La": 17.0, "Bi": 18.0, "Ti": 7.0, "O": 12.7}}, "structure": {"cell": {"a": 5.434, "b": 10.818, "c": 16.824, "alpha": 89.97, "beta": 80.91, "gamma": 89.84}, "sites": [["La", "1a", -0.0001, 0.0015, 0.0004], ["La", "1a", 0.0002, 0.5037, 0.002], ["La", "1a", 0.4983, 0.2551, 0.9995], ["Bi", "1a", 0.1839, 0.0069, 0.7385], ["Bi", "1a", 0.1883, 0.5075, 0.7408], ["Bi", "1a", 0.3438, 0.994, 0.4494], ["Bi", "1a", 0.346, 0.4937, 0.4497], ["Bi", "1a", 0.4209, 0.7435, 0.2966], ["Bi", "1a", 0.4227, 0.2442, 0.2957], ["Bi", "1a", 0.5306, 0.7596, 0.0143], ["Bi", "1a", 0.6866, 0.2508, 0.7387], ["Bi", "1a", 0.6869, 0.7487, 0.7402], ["Bi", "1a", 0.845, 0.2652, 0.4499], ["Bi", "1a", 0.8448, 0.7651, 0.4497], ["Bi", "1a", 0.9214, 0.0161, 0.2954], ["Bi", "1a", 0.9244, 0.5149, 0.2957], ["Ti", "1a", 0.074, 0.2541, 0.874], ["Ti", "1a", 0.0738, 0.7525, 0.8726], ["Ti", "1a", 0.1983, 0.7538, 0.6164], ["Ti", "1a", 0.1996, 0.2551, 0.6159], ["Ti", "1a", 0.4336, 0.0081, 0.1286], ["Ti", "1a", 0.4332, 0.5014, 0.1296], ["Ti", "1a", 0.5717, 0.507, 0.8752], ["Ti", "1a", 0.5748, 0.002, 0.8727], ["Ti", "1a", 0.6969, 0.0025, 0.6166], ["Ti", "1a", 0.6995, 0.5026, 0.6163], ["Ti", "1a", 0.9349, 0.2531, 0.1277], ["Ti", "1a", 0.9461, 0.7523, 0.1311], ["O", "1a", -0.0003, 0.2785, 0.9888], ["O", "1a", 0.0882, 0.7162, 0.7543], ["O", "1a", 0.0904, 0.2195, 0.7561], ["O", "1a", 0.1083, 0.1337, 0.3728], ["O", "1a", 0.1079, 0.3839, 0.373], ["O", "1a", 0.1091, 0.8837, 0.3726], ["O", "1a", 0.11, 0.6336, 0.3732], ["O", "1a", 0.1744, 0.8852, 0.1131], ["O", "1a", 0.1803, 0.3826, 0.1145], ["O", "1a", 0.2011, 0.6318, 0.0976], ["O", "1a", 0.2052, 0.1307, 0.0933], ["O", "1a", 0.2422, 0.2809, 0.5113], ["O", "1a", 0.2427, 0.7812, 0.512], ["O", "1a", 0.2446, 0.604, 0.8836], ["O", "1a", 0.2614, 0.1108, 0.892], ["O", "1a", 0.3333, 0.8638, 0.8594], ["O", "1a", 0.3489, 0.3577, 0.8616], ["O", "1a", 0.374, 0.0314, 0.2337], ["O", "1a", 0.3737, 0.527, 0.235], ["O", "1a", 0.3781, 0.6036, 0.6263], ["O", "1a", 0.3773, 0.1038, 0.6253], ["O", "1a", 0.4396, 0.8644, 0.6514], ["O", "1a", 0.4443, 0.3626, 0.65], ["O", "1a", 0.4957, 0.4793, 0.9882], ["O", "1a", 0.5155, 0.9746, 0.987], ["O", "1a", 0.5849, 0.041, 0.7551], ["O", "1a", 0.5894, 0.5359, 0.7546], ["O", "1a", 0.6073, 0.8742, 0.3729], ["O", "1a", 0.6079, 0.1242, 0.3729], ["O", "1a", 0.6084, 0.374, 0.3727], ["O", "1a", 0.6093, 0.6244, 0.3734], ["O", "1a", 0.6691, 0.8684, 0.1146], ["O", "1a", 0.6809, 0.3737, 0.114], ["O", "1a", 0.7019, 0.6255, 0.0965], ["O", "1a", 0.7037, 0.1237, 0.0949], ["O", "1a", 0.7427, 0.476, 0.5115], ["O", "1a", 0.7438, 0.9757, 0.512], ["O", "1a", 0.7487, 0.6499, 0.8856], ["O", "1a", 0.7616, 0.145, 0.8889], ["O", "1a", 0.8461, 0.398, 0.8633], ["O", "1a", 0.8453, 0.8957, 0.8531], ["O", "1a", 0.8744, 0.2257, 0.2332], ["O", "1a", 0.8778, 0.6526, 0.6259], ["O", "1a", 0.8823, 0.7293, 0.2361], ["O", "1a", 0.8781, 0.152, 0.6271], ["O", "1a", 0.9392, 0.8919, 0.6518], ["O", "1a", 0.9427, 0.392, 0.6501], ["O", "1a", 0.968, 0.7761, 0.9866]], "relaxed_in": "r²SCAN", "starting_structure": "a guess, made by putting other elements into another crystal's structure, and relaxing or resizing it with learned potentials"}, "ground_state": {"method": "r²SCAN", "program": "our DFT code", "energy_above_hull_meV_per_atom": 0, "magnetic_order": "none"}, "notes_on_the_results": {"notes": ["The remaining notes are on the crystal's structure and ground state.", "Without spin–orbit coupling, a wide gap in r²SCAN of an oxide of Bi is typically within about 10% of the measured edge of absorption."]}, "run_times": {"this_property": ["Our DFT code, r²SCAN single point with Bader charges (76 atoms, 42 k-points): 3.1 min on 16 vCPUs (Intel Xeon)."]}}